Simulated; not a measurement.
{"material": "I4/mmm CsAuCl₃(112) on Fd-3m La₂Zr₂O₇(110)", "family": "junctions of semiconductors and insulators", "design": {"substrate": "La2Zr2O7", "film": "CsAuCl3", "fit": 1}, "method": "One abrupt interface between two stoichiometric slabs in vacuum, at 0 K, with the film strained to the substrate. Indices are on the axes of each space group's standard setting. Each crystal was relaxed beforehand in r²SCAN+rVV10 in VASP. The learned potential PET-MAD ranked its faces and endings, and with D3 chose the arrangement, and but for magnetic metals and some other magnets set the film's thinning and inner displacements and each slab's far face, which DFT holds as they are. r²SCAN+rVV10 in our DFT code (PAW, 480 eV, dipole correction) relaxed up to 6 Å on each side of the interface, and the same atoms of each slab alone, for up to three pairs of endings. The values are those of the pair with the highest work of separation less the cost of its two cuts, which is the potential's less what the bare slabs gain in DFT. Band edges are those of the unstrained bulk crystals in HSE06, plus any spin–orbit shift from r²SCAN in VASP, lined up by the atoms' potentials in each slab's middle, and followed to the interface along any field there.", "check_against_measurements": {"summary": "The valence offsets were compared with published measurements on 103 pairs, whatever face was measured, and the conduction offsets on 40, many of them derived from measured gaps. They were 0.91 and 0.93 eV off (root mean square). Half of the valence offsets were within 0.38 eV, but 19 missed by over 1 eV, and the worst by 3.9 eV. Sorted afterwards, those with a face that is said to be made neutral by a partly filled plane, or with a warning of a field, did no better than predicting no change, and those with a gap of over 6 eV were about 1.2 eV off. The work and the dipole are unchecked. About a fifth of the library was added after this comparison: most of its magnets, ordered alloys and semimetals, every crystal of over 24 atoms, and those with Pr, Nd or a noble gas.", "properties": {"valence offset": {"bar": "missed, with a mean error in a change of 0.92 eV, against a bar of 0.35 and 1.76 for predicting no change", "least_change_taken_as_resolved": "0.95 eV"}, "conduction offset": {"bar": "missed, with a mean error in a change of 0.70 eV, against a bar of 0.35 and 1.42 for predicting no change", "least_change_taken_as_resolved": "0.95 eV"}}}, "known_limit": "Our DFT code often warns that a k-mesh, which is shifted off Γ, lacks the crystal's symmetry. For 107 bulk crystals with that warning, the HSE06 gaps were within 0.1 eV of VASP's. Its effect on the slabs is untested.", "warnings": ["Nothing tests how far the two crystals would react in time, or whether this interface could be grown. Other faces, endings or oxygen contents can give very different values."], "caution": "Some of these results are doubtful; see the notes after them.", "substrate": {"formula": "La2Zr2O7", "space_group": "Fd-3m", "lattice_lengths_A": [10.784, 10.784, 10.784], "face": "(110)", "cells_in_the_ending": 1, "outer_planes_before_relaxing": "O₂, LaZr at 0.3 Å, O₂ at 0.7 Å, La₂Zr₂O₆ at 2.2 Å (the cut goes through a plane of O₄, and leaves it partly filled, with O₂)", "on_the_relaxed_bare_face": "each element's outermost atom lies at a depth of 0.0 Å for O, 0.2 Å for La and 0.3 Å for Zr", "hse06_gap_eV": 5.55, "r2scan_rvv10_gap_without_spin_orbit_coupling_eV": 4.49, "spin_orbit_coupling_included": true, "bare_ionisation_energy_eV": 6.65, "bare_electron_affinity_eV": 1.1}, "film": {"formula": "CsAuCl3", "space_group": "I4/mmm", "lattice_lengths_A": [7.327, 7.327, 10.779], "face": "(112)", "cells_in_the_ending": 1, "outer_planes_before_relaxing": "Cl₂, Cs₂Au₂Cl₂ at 1.7 Å", "on_the_relaxed_bare_face": "each element's outermost atom lies at a depth of 0.0 Å for Cl, 1.4 Å for Au and 1.6 Å for Cs", "note": "The lattice lengths are the unstrained crystal's, and the bare levels the strained film's.", "hse06_gap_eV": 0.84, "r2scan_rvv10_gap_without_spin_orbit_coupling_eV": 0.47, "spin_orbit_coupling_included": true, "bare_ionisation_energy_eV": 6.41, "bare_electron_affinity_eV": 5.57}, "fit": "1 cell of CsAuCl₃(112) on 1 of La₂Zr₂O₇(110), with [11-1] along [1-10], in 82.2 Å² and 170 atoms; the film is strained by +4.1% and +2.0% in the plane and −2.3% along its normal", "values": {"valence_offset_eV": 0.77, "conduction_offset_eV": -3.93, "work_of_separation_J_per_m2": 0.23, "shortest_distance_across_A": 2.79, "interface_dipole_eV": 0.53, "alignment": "straddling (type I), with the lower conduction edge in CsAuCl₃ and the higher valence edge in CsAuCl₃"}, "standard_errors": {}, "definitions": {"valence_offset_eV": "The film's valence edge less the substrate's.", "conduction_offset_eV": "The film's conduction edge less the substrate's.", "work_of_separation_J_per_m2": "The energy to part the interface into two relaxed slabs, with the film still strained.", "shortest_distance_across_A": "The shortest distance between an atom of the substrate and one of the film.", "interface_dipole_eV": "How far joining raises the film's levels against the substrate's, from where a common vacuum level puts them."}, "search": ["the learned potential PET-MAD, with D3's dispersion, relaxed 32 placings, and has a work of separation of 0.49 J/m² for this one", "La₂Zr₂O₇ ends, before relaxing and in one cell of its face, in O₂, LaZr at 0.3 Å, O₂ at 0.7 Å, La₂Zr₂O₆ at 2.2 Å (the cut goes through a plane of O₄, and leaves it partly filled, with O₂)", "CsAuCl₃ ends, before relaxing and in one cell of its face, in Cl₂, Cs₂Au₂Cl₂ at 1.7 Å"], "other_endings": [], "bonding": "shortest distance across 2.79 Å (Cl–Zr, the film's atom first); contacts within 1.17 times their covalent radii and 0.7 Å of both atoms' shortest: Cl–Zr 1.2 per nm² at 2.79 Å, Cs–O 2.4 per nm² at 3.05–3.31 Å, Au–La 1.2 per nm² at 3.34 Å", "structure": {"cell_A": [[7.625, 0.0, 0.0], [0.0, 10.784, 0.0], [0.0, 0.0, 56.0]], "symbols": "O O La Zr O O La La Zr Zr O O O O O O O O O O La La Zr Zr O O O O La La Zr Zr O O O O O O O O O O La La Zr Zr O O O O La La Zr Zr O O O O O O O O O O La La Zr Zr O O O O La La Zr Zr O O O O O O O O O O La La Zr Zr O O O O La La Zr Zr O O O O O O O O La Zr O O Cl Cl Cs Cs Au Au Cl Cl Cl Cl Cl Cl Cs Cs Au Au Cl Cl Cl Cl Cl Cl Cs Cs Au Au Cl Cl Cl Cl Cl Cl Cs Cs Au Au Cl Cl Cl Cl Cl Cl Cs Cs Au Au Cl Cl Cl Cl Cl Cl Cs Cs Au Au Cl Cl Cl Cl", "substrate_atoms": 110, "positions_from_the_learned_potential_A": [[5.93, 8.13, 6.94], [1.7, 8.14, 6.94], [3.81, 9.62, 7.17], [7.62, 9.26, 7.26], [1.49, 0.01, 7.49], [6.13, 0.01, 7.49], [1.93, 6.74, 8.94], [5.7, 6.74, 8.94], [1.81, 1.2, 9.11], [5.82, 1.2, 9.11], [3.81, 8.34, 8.98], [0.0, 5.55, 9.09], [0.0, 2.13, 9.03], [3.81, 0.68, 8.81], [0.0, 8.57, 9.1], [3.81, 5.23, 9.02], [1.6, 10.75, 10.63], [2.25, 2.71, 10.48], [5.37, 2.71, 10.48], [6.03, 10.75, 10.63], [7.62, 4.05, 10.78], [3.81, 9.31, 11.02], [7.62, 9.36, 11.01], [3.81, 4.12, 10.79], [6.03, 8.11, 11.27], [5.38, 5.39, 11.3], [2.24, 5.39, 11.29], [1.6, 8.11, 11.27], [5.72, 1.35, 12.83], [1.91, 1.35, 12.83], [5.72, 6.74, 12.83], [1.91, 6.74, 12.83], [0.0, 2.7, 12.83], [3.81, 0.0, 12.83], [3.81, 7.63, 12.83], [0.0, 5.85, 12.83], [3.81, 3.16, 12.83], [0.0, 10.32, 12.83], [5.39, 5.39, 14.41], [6.05, 8.09, 14.41], [1.58, 8.09, 14.41], [2.23, 5.39, 14.41], [3.81, 9.44, 14.74], [0.0, 4.04, 14.74], [3.81, 4.04, 14.74], [0.0, 9.44, 14.74], [2.23, 2.7, 15.06], [1.58, 0.0, 15.06], [6.05, 0.0, 15.06], [5.39, 2.7, 15.06], [1.91, 6.74, 16.64], [5.72, 6.74, 16.64], [1.91, 1.35, 16.64], [5.72, 1.35, 16.64], [3.81, 8.09, 16.64], [0.0, 5.39, 16.64], [0.0, 2.23, 16.64], [3.81, 0.46, 16.64], [0.0, 8.55, 16.64], [3.81, 4.93, 16.64], [1.58, 0.0, 18.22], [2.23, 2.7, 18.22], [5.39, 2.7, 18.22], [6.05, 0.0, 18.22], [0.0, 4.04, 18.55], [3.81, 9.44, 18.55], [0.0, 9.44, 18.55], [3.81, 4.04, 18.55], [6.05, 8.09, 18.87], [5.39, 5.39, 18.87], [2.23, 5.39, 18.87], [1.58, 8.09, 18.87], [5.72, 1.35, 20.45], [1.91, 1.35, 20.45], [5.72, 6.74, 20.45], [1.91, 6.74, 20.45], [0.0, 2.7, 20.45], [3.81, 0.0, 20.45], [3.81, 7.63, 20.45], [0.0, 5.85, 20.45], [3.81, 3.16, 20.45], [0.0, 10.32, 20.45], [5.39, 5.38, 21.94], [6.01, 8.1, 22.02], [1.58, 8.19, 21.87], [2.25, 5.39, 21.96], [3.74, 9.32, 22.34], [0.03, 4.06, 22.52], [3.82, 4.12, 22.5], [7.62, 9.34, 22.35], [2.25, 2.72, 22.78], [1.58, 10.78, 22.65], [6.0, 10.76, 22.6], [5.39, 2.71, 22.72], [1.96, 6.59, 24.7], [5.71, 6.76, 24.29], [1.81, 1.21, 24.2], [5.8, 1.21, 24.12], [3.71, 8.25, 24.3], [0.01, 5.5, 24.22], [7.61, 2.16, 24.23], [3.81, 0.65, 24.4], [0.08, 8.52, 24.19], [3.89, 5.17, 24.25], [1.48, 10.74, 25.74], [6.12, 10.74, 25.65], [3.96, 9.63, 26.18], [0.01, 9.26, 26.12], [5.86, 8.09, 26.18], [1.62, 8.03, 26.47], [6.69, 4.41, 49.02], [2.97, 9.78, 49.06], [4.8, 1.68, 47.38], [4.79, 7.13, 47.37], [1.16, 9.79, 47.65], [0.92, 4.41, 47.59], [0.97, 6.76, 47.58], [0.96, 2.06, 47.57], [6.94, 9.79, 46.26], [2.68, 4.41, 46.04], [3.01, 9.8, 45.48], [6.36, 4.4, 45.41], [0.87, 7.1, 43.83], [0.87, 1.72, 43.83], [4.68, 4.41, 43.83], [4.68, 9.8, 43.83], [4.68, 1.37, 43.83], [4.68, 7.44, 43.84], [3.0, 4.41, 42.25], [6.36, 9.8, 42.17], [6.67, 4.41, 41.86], [2.4, 9.8, 41.77], [4.53, 1.7, 40.19], [4.53, 7.11, 40.19], [0.72, 9.8, 40.19], [0.72, 4.41, 40.19], [0.72, 6.77, 40.19], [0.72, 2.05, 40.19], [6.66, 9.8, 38.61], [2.4, 4.41, 38.52], [2.7, 9.8, 38.21], [6.06, 4.41, 38.12], [0.57, 7.1, 36.54], [0.57, 1.72, 36.54], [4.38, 4.41, 36.54], [4.38, 9.8, 36.54], [4.38, 1.37, 36.54], [4.38, 7.44, 36.54], [2.7, 4.41, 34.96], [6.06, 9.8, 34.87], [6.37, 4.41, 34.56], [2.1, 9.8, 34.47], [4.13, 1.73, 32.82], [4.14, 7.11, 32.97], [0.25, 9.82, 33.01], [0.37, 4.4, 32.85], [0.34, 6.75, 32.87], [0.29, 2.05, 32.84], [6.01, 9.83, 31.62], [2.12, 4.36, 31.23], [1.93, 9.83, 31.19], [5.6, 4.17, 29.59], [0.5, 6.75, 29.23], [0.58, 1.95, 29.11], [3.84, 4.3, 28.13], [3.95, 9.56, 29.32], [3.9, 0.94, 28.52], [4.09, 7.29, 29.54], [1.99, 4.25, 26.76], [7.11, 9.77, 28.54]], "relaxed_positions_A": [[5.93, 8.13, 6.94], [1.7, 8.14, 6.94], [3.81, 9.62, 7.17], [7.62, 9.26, 7.26], [1.49, 0.01, 7.49], [6.13, 0.01, 7.49], [1.93, 6.74, 8.94], [5.7, 6.74, 8.94], [1.81, 1.2, 9.11], [5.82, 1.2, 9.11], [3.81, 8.34, 8.98], [0.0, 5.55, 9.09], [0.0, 2.13, 9.03], [3.81, 0.68, 8.81], [0.0, 8.57, 9.1], [3.81, 5.23, 9.02], [1.6, 10.75, 10.63], [2.25, 2.71, 10.48], [5.37, 2.71, 10.48], [6.03, 10.75, 10.63], [7.62, 4.05, 10.78], [3.81, 9.31, 11.02], [7.62, 9.36, 11.01], [3.81, 4.12, 10.79], [6.03, 8.11, 11.27], [5.38, 5.39, 11.3], [2.24, 5.39, 11.29], [1.6, 8.11, 11.27], [5.72, 1.35, 12.83], [1.91, 1.35, 12.83], [5.72, 6.74, 12.83], [1.91, 6.74, 12.83], [0.0, 2.7, 12.83], [3.81, 0.0, 12.83], [3.81, 7.63, 12.83], [0.0, 5.85, 12.83], [3.81, 3.16, 12.83], [0.0, 10.32, 12.83], [5.39, 5.39, 14.41], [6.05, 8.09, 14.41], [1.58, 8.09, 14.41], [2.23, 5.39, 14.41], [3.81, 9.44, 14.74], [0.0, 4.04, 14.74], [3.81, 4.04, 14.74], [0.0, 9.44, 14.74], [2.23, 2.7, 15.06], [1.58, 0.0, 15.06], [6.05, 0.0, 15.06], [5.39, 2.7, 15.06], [1.91, 6.74, 16.64], [5.72, 6.74, 16.64], [1.91, 1.35, 16.64], [5.72, 1.35, 16.64], [3.81, 8.09, 16.64], [0.0, 5.39, 16.64], [0.0, 2.23, 16.64], [3.81, 0.46, 16.64], [0.0, 8.55, 16.64], [3.81, 4.93, 16.64], [1.58, 0.0, 18.22], [2.23, 2.7, 18.22], [5.39, 2.7, 18.22], [6.05, 0.0, 18.22], [0.0, 4.04, 18.55], [3.81, 9.44, 18.55], [0.0, 9.44, 18.55], [3.81, 4.04, 18.55], [6.05, 8.09, 18.87], [5.39, 5.39, 18.87], [2.23, 5.39, 18.87], [1.58, 8.09, 18.87], [5.72, 1.35, 20.45], [1.91, 1.35, 20.45], [5.72, 6.74, 20.45], [1.91, 6.74, 20.45], [0.0, 2.7, 20.45], [3.81, 0.0, 20.45], [3.81, 7.63, 20.45], [0.0, 5.85, 20.45], [3.81, 3.16, 20.45], [0.0, 10.32, 20.45], [5.39, 5.38, 21.99], [6.01, 8.1, 22.04], [1.58, 8.12, 21.99], [2.21, 5.38, 22.01], [3.77, 9.32, 22.28], [0.0, 4.07, 22.49], [3.8, 4.12, 22.48], [7.62, 9.36, 22.29], [2.24, 2.71, 22.82], [1.58, 10.76, 22.68], [6.01, 10.75, 22.66], [5.37, 2.72, 22.79], [1.91, 6.69, 24.45], [5.67, 6.75, 24.27], [1.79, 1.22, 24.2], [5.78, 1.23, 24.16], [3.72, 8.3, 24.31], [-0.02, 5.51, 24.26], [7.6, 2.15, 24.3], [3.79, 0.66, 24.46], [0.04, 8.57, 24.19], [3.82, 5.21, 24.24], [1.45, 10.83, 25.86], [6.08, 10.82, 25.79], [3.86, 9.64, 26.12], [-0.06, 9.27, 26.04], [5.84, 8.13, 26.21], [1.55, 8.09, 26.47], [6.86, 4.33, 49.04], [3.15, 9.7, 49.08], [4.98, 1.59, 47.4], [4.97, 7.04, 47.39], [1.33, 9.7, 47.67], [1.09, 4.32, 47.61], [1.15, 6.67, 47.6], [1.14, 1.97, 47.59], [7.11, 9.7, 46.28], [2.86, 4.32, 46.06], [3.19, 9.72, 45.5], [6.53, 4.31, 45.43], [1.04, 7.01, 43.85], [1.05, 1.63, 43.85], [4.86, 4.32, 43.85], [4.86, 9.71, 43.85], [4.86, 1.29, 43.85], [4.86, 7.36, 43.85], [3.18, 4.32, 42.27], [6.53, 9.72, 42.18], [6.84, 4.32, 41.87], [2.57, 9.71, 41.78], [4.71, 1.62, 40.2], [4.71, 7.02, 40.21], [0.89, 9.71, 40.2], [0.89, 4.32, 40.2], [0.89, 6.68, 40.2], [0.9, 1.96, 40.21], [6.84, 9.71, 38.62], [2.57, 4.32, 38.54], [2.88, 9.71, 38.23], [6.23, 4.32, 38.14], [0.74, 7.01, 36.56], [0.75, 1.63, 36.56], [4.56, 4.32, 36.56], [4.56, 9.71, 36.56], [4.55, 1.29, 36.56], [4.56, 7.36, 36.56], [2.88, 4.32, 34.98], [6.23, 9.72, 34.89], [6.54, 4.32, 34.58], [2.27, 9.71, 34.49], [4.29, 1.72, 32.81], [4.33, 6.97, 32.92], [0.54, 9.74, 32.97], [0.5, 4.3, 32.84], [0.51, 6.65, 32.82], [0.48, 1.97, 32.88], [6.23, 9.78, 31.74], [2.14, 4.25, 31.16], [2.44, 9.61, 30.52], [5.87, 4.14, 30.34], [0.66, 6.64, 29.0], [0.48, 1.92, 28.41], [4.19, 4.28, 28.79], [4.49, 9.59, 29.4], [4.28, 1.13, 29.0], [4.45, 7.25, 29.38], [2.55, 4.34, 27.18], [6.76, 9.65, 28.68]], "largest_force_eV_per_A": 0.035}, "notes_on_the_results": {"warnings": ["La₂Zr₂O₇'s bare levels, and so the dipole, are those of its partly filled plane, and may be far from a real surface's. So may the line-up, where the crystals hardly bond.", "The joined cell has rearranged, moving an atom of Cl in CsAuCl₃ by 1.4 Å, and another search could end elsewhere."]}, "run_times": ["structure search with the learned potential PET-MAD and D3 (170 atoms): 616 s on 16 vCPUs (AMD EPYC).", "r²SCAN+rVV10 potentials and edges of a bulk crystal in our DFT code, 2 runs (10 to 22 atoms): 8 to 9 s each on 16 vCPUs (AMD EPYC).", "HSE06 band edges of a bulk crystal in our DFT code (22 atoms): 13 s on 60 vCPUs (AMD EPYC).", "HSE06 band edges of a bulk crystal in our DFT code (10 atoms): 12 s on 16 vCPUs (AMD EPYC).", "r²SCAN+rVV10 relaxation of a slab in our DFT code, 3 runs (60 to 170 atoms): 71 to 1,712 s each on 16 vCPUs (AMD EPYC, Intel Xeon).", "r²SCAN+rVV10 single point of a slab in our DFT code, 3 runs (60 to 170 atoms): 62 to 390 s each on 16 vCPUs (Intel Xeon)."]}